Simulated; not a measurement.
{"material": "Fm-3m YH₂(110) on I4₁/amd HfSiO₄(101)", "family": "metals on semiconductors and insulators", "design": {"substrate": "HfSiO4", "film": "YH2", "fit": 1}, "method": "One abrupt interface between two stoichiometric slabs in vacuum, at 0 K, with the film strained to the substrate. Indices are on the axes of each space group's standard setting. Each crystal was relaxed beforehand in r²SCAN+rVV10 in VASP. The learned potential PET-MAD ranked its faces and endings, and with D3 chose the arrangement, and but for magnetic metals and some other magnets set the film's thinning and inner displacements and each slab's far face, which DFT holds as they are. r²SCAN+rVV10 in our DFT code (PAW, 480 eV, dipole correction) relaxed up to 6 Å on each side of the interface, and the same atoms of each slab alone, for up to three pairs of endings. The values are those of the pair with the highest work of separation less the cost of its two cuts, which is the potential's less what the bare slabs gain in DFT. Band edges are those of the unstrained bulk crystals in HSE06, plus any spin–orbit shift from r²SCAN in VASP, lined up by the atoms' potentials in each slab's middle, and followed to the interface along any field there.", "check_against_measurements": {"summary": "The barriers were compared with published measurements on 249 pairs, whatever face was measured and with a pair's two barriers related by its measured gap, and were 0.45 eV off for electrons and 0.53 for holes (root mean square), with the largest misses on wide gaps. Their differences between two substrates under one metal beat predicting none, though for electrons only narrowly without the gaps of over 5 eV, but those between two metals on one substrate didn't: they were 0.44 eV off against 0.38, though 70% of those measured at 0.2 eV or more had the right sign. The works were compared with those of 62 pairs, mostly from liquid drops on ceramics or glass and then raised by 28% (the median by which the solid metals' calculated surface energies exceed their liquids' measured surface tensions), and were 0.76 J/m² too high on average, most of all on nitrides, SiC and diamond, and their differences were worse than predicting none (1.04 against 0.54 J/m²). The dipole is unchecked. Where two metals' barriers were calculated to differ by 0.65 eV or more, the measured difference was typically a third of that, so a ranking of metals is the calculation's, and may not hold in real contacts. The 25 electron barriers that were calculated at 0.6 eV or less, with 1.5 eV or more for holes, were 0.5 eV too low on average. About a fifth of the library was added after this comparison: most of its magnets, ordered alloys and semimetals, every crystal of over 24 atoms, and those with Pr, Nd or a noble gas. Eleven electron barriers with those metals, seven of them Cr's, were then 0.77 eV off, or 0.43 without Cr on BN, which was 2.2 eV too low. Three more were stopped unfinished.", "properties": {"electron barrier": {"bar": "missed, with an error in a change of substrate of 0.63 eV, against a bar of 0.40 and 1.31 for predicting no change", "least_change_taken_as_resolved": "0.65 eV"}, "hole barrier": {"bar": "missed, with an error in a change of substrate of 0.80 eV, against a bar of 0.40 and 1.71 for predicting no change", "least_change_taken_as_resolved": "0.8 eV"}}, "failed": {"a barrier's change between two metals on one substrate": "an error of 0.44 eV, against a bar of 0.40 and 0.38 for predicting no change", "work of separation": "an error in a change of 1.04 J/m², against a bar of 0.45 and 0.54 for predicting no change"}}, "known_limit": "Against measurements of liquid metals on crystals with a gap, this method's works of separation did worse than predicting no change. They are those of ideal, clean faces, and can be many times the measured ones, above all on diamond, SiC and nitrides.", "warnings": ["Nothing tests how far the two crystals would react in time, or whether this interface could be grown. Other faces, endings or oxygen contents can give very different values."], "caution": "Some of these results are doubtful; see the notes after them.", "substrate": {"formula": "HfSiO4", "space_group": "I4_1/amd", "lattice_lengths_A": [6.557, 6.557, 5.963], "face": "(101)", "cells_in_the_ending": 1, "outer_planes_before_relaxing": "Hf, O₃ at 0.4 Å, SiO at 1.1 Å, SiO at 2.2 Å", "on_the_relaxed_bare_face": "each element's outermost atom lies at a depth of 0.0 Å for O, 0.2 Å for Hf and 0.8 Å for Si", "hse06_gap_eV": 7.29, "r2scan_rvv10_gap_without_spin_orbit_coupling_eV": 6.06, "spin_orbit_coupling_included": true, "bare_ionisation_energy_eV": 7.26, "bare_electron_affinity_eV": -0.03}, "film": {"formula": "YH2", "space_group": "Fm-3m", "lattice_lengths_A": [5.192, 5.192, 5.192], "face": "(110)", "cells_in_the_ending": 1, "outer_planes_before_relaxing": "YH₂, YH₂ at 1.8 Å", "on_the_relaxed_bare_face": "each element's outermost atom lies at a depth of 0.0 Å for H and 0.3 Å for Y", "note": "The lattice lengths are the unstrained crystal's, and the bare levels the strained film's.", "bare_work_function_eV": 1.76}, "fit": "3 cells of YH₂(110) on 2 of HfSiO₄(101), with [1-1-2] along [010], in 58.1 Å² and 183 atoms; the film is strained by +3.1% and −1.4% in the plane and −0.4% along its normal", "values": {"electron_barrier_eV": 2.34, "hole_barrier_eV": 4.95, "work_of_separation_J_per_m2": 2.21, "shortest_distance_across_A": 1.94, "interface_dipole_eV": -0.55}, "standard_errors": {}, "definitions": {"electron_barrier_eV": "The substrate's conduction edge less the Fermi level.", "hole_barrier_eV": "The Fermi level less the substrate's valence edge.", "work_of_separation_J_per_m2": "The energy to part the interface into two relaxed slabs, with the film still strained.", "shortest_distance_across_A": "The shortest distance between an atom of the substrate and one of the film.", "interface_dipole_eV": "How far joining raises the film's levels against the substrate's, from where a common vacuum level puts them."}, "search": ["the learned potential PET-MAD, with D3's dispersion, relaxed 32 placings, and has a work of separation of 2.36 J/m² for this one", "HfSiO₄ ends, before relaxing and in one cell of its face, in Hf, O₃ at 0.4 Å, SiO at 1.1 Å, SiO at 2.2 Å", "YH₂ ends, before relaxing and in one cell of its face, in YH₂, YH₂ at 1.8 Å"], "other_endings": [], "bonding": "shortest distance across 1.94 Å (H–Hf, the film's atom first); contacts within 1.17 times their covalent radii and 0.7 Å of both atoms' shortest: H–Hf 6.9 per nm² at 1.94–2.13 Å, Y–O 13.8 per nm² at 2.30–2.86 Å, Y–Si 1.7 per nm² at 2.93 Å", "structure": {"cell_A": [[-3.9, 5.271, 0.0], [-7.125, -5.271, 0.0], [0.0, 0.0, 48.0]], "symbols": "Hf O O O O Si Si O O O O Hf Hf O O O O Si Si O O O O Hf Hf O O O O Si Si O O O O Hf Hf O O O O Si Si O O O O Hf Hf O O O O Si Si O O O O Hf Hf O O O O Si Si O O O O Hf Hf O O O O Si Si O O O O Hf Hf O O O O Si Si O O O O Hf Hf O O O O Si Si O O O O Hf Hf O O O O Si Si O O O O Hf Y H H Y H H Y H H Y H H Y H H Y H H Y H H Y H H Y H H Y H H Y H H Y H H Y H H Y H H Y H H Y H H Y H H Y H H Y H H Y H H Y H H", "substrate_atoms": 120, "positions_from_the_learned_potential_A": [[-8.14, -1.94, 7.43], [-9.51, -0.5, 7.26], [-7.16, -3.67, 7.26], [-2.64, 2.13, 7.72], [-6.58, -0.79, 8.08], [-5.23, 0.2, 8.0], [-2.56, 2.19, 9.3], [-8.35, -2.1, 9.44], [-5.11, 0.3, 9.68], [-3.82, 2.77, 10.11], [-2.38, 0.81, 10.11], [-6.82, -0.97, 10.39], [-4.12, 1.03, 11.47], [-7.16, -2.73, 11.82], [-8.61, -0.78, 11.82], [-5.86, -0.26, 12.08], [-2.65, 2.11, 12.57], [-8.47, -2.19, 12.59], [-5.72, -0.15, 13.69], [-4.41, 0.81, 13.71], [-8.34, -2.09, 14.2], [-1.51, 0.39, 14.49], [-3.97, 3.71, 14.49], [-2.96, 1.89, 14.79], [-7.33, -1.35, 15.9], [-3.27, 0.15, 16.2], [-4.71, 2.1, 16.2], [-1.96, 2.63, 16.49], [-5.88, -0.27, 16.98], [-4.58, 0.69, 17.0], [-8.94, -2.54, 18.1], [-7.64, -1.57, 18.12], [-4.44, 0.8, 18.61], [-3.12, 3.28, 18.9], [-1.68, 1.33, 18.9], [-6.19, -0.5, 19.21], [-3.43, 1.54, 20.31], [-6.5, -2.24, 20.62], [-7.94, -0.29, 20.62], [-5.18, 0.24, 20.9], [-1.98, 2.61, 21.39], [-7.8, -1.69, 21.41], [-5.04, 0.35, 22.51], [-3.74, 1.31, 22.53], [-7.66, -1.59, 23.02], [-0.84, 0.88, 23.34], [-3.3, 4.22, 23.32], [-2.31, 2.38, 23.58], [-6.66, -0.86, 24.67], [-2.57, 0.65, 25.2], [-4.01, 2.64, 25.09], [-8.4, -2.19, 25.26], [-5.22, 0.27, 25.75], [-3.91, 1.24, 25.92], [-8.27, -2.14, 26.86], [-7.0, -1.1, 26.89], [-3.99, 1.36, 27.54], [-9.44, -1.51, 27.76], [-7.98, -3.5, 27.67], [-5.59, -0.03, 27.84], [-6.52, 3.33, 7.43], [-3.99, -0.5, 7.26], [-5.54, 1.6, 7.26], [-8.15, 2.13, 7.72], [-1.06, -0.79, 8.08], [-10.75, 0.2, 8.0], [-4.17, -3.08, 9.3], [-2.84, -2.1, 9.44], [-6.72, -4.97, 9.68], [-5.44, -2.5, 10.11], [-7.89, 0.81, 10.11], [-1.31, -0.97, 10.39], [-5.74, -4.24, 11.47], [-5.55, 2.54, 11.82], [-3.1, -0.78, 11.82], [-0.35, -0.26, 12.08], [-8.17, 2.11, 12.57], [-2.96, -2.19, 12.59], [-4.11, 5.12, 13.69], [-6.03, -4.46, 13.71], [-2.82, -2.09, 14.2], [-7.02, 0.39, 14.49], [-5.58, -1.56, 14.49], [-4.58, -3.38, 14.79], [-1.82, -1.35, 15.9], [-8.78, 0.15, 16.2], [-6.33, -3.17, 16.2], [-3.57, -2.64, 16.49], [-4.27, 5.0, 16.98], [-6.19, -4.58, 17.0], [-3.43, -2.54, 18.1], [-2.13, -1.57, 18.12], [-6.05, -4.47, 18.61], [-4.74, -1.99, 18.9], [-7.19, 1.33, 18.9], [-0.68, -0.5, 19.21], [-5.04, -3.73, 20.31], [-4.88, 3.03, 20.62], [-2.43, -0.29, 20.62], [-6.8, -5.03, 20.9], [-7.49, 2.61, 21.39], [-2.29, -1.69, 21.41], [-6.66, -4.92, 22.51], [-5.35, -3.96, 22.53], [-2.16, -1.6, 23.05], [-6.34, 0.9, 23.32], [-4.89, -1.06, 23.33], [-7.8, 2.37, 23.61], [-1.14, -0.84, 24.68], [-8.08, 0.65, 25.04], [-5.63, -2.68, 25.07], [-6.67, 3.18, 25.49], [-10.68, 0.17, 25.83], [-9.38, 1.18, 25.85], [-2.75, -2.0, 27.1], [-5.31, 4.09, 27.56], [-9.19, 1.28, 27.47], [-4.13, -1.42, 27.73], [-6.55, 1.86, 27.95], [-10.8, 0.02, 28.02], [-4.89, 2.55, 40.42], [-2.85, -1.47, 40.74], [-3.04, 1.31, 40.74], [-2.95, -0.08, 38.84], [-1.14, 1.21, 38.78], [-4.98, 3.9, 38.79], [-4.9, 2.55, 36.95], [-2.87, -1.38, 36.96], [-3.03, 1.22, 36.96], [-2.95, -0.08, 35.14], [-1.15, 1.24, 35.14], [-4.98, 3.87, 35.14], [-4.9, 2.55, 33.33], [-2.88, -1.42, 33.29], [-3.03, 1.24, 33.3], [-2.96, -0.11, 31.46], [-1.18, 1.27, 31.53], [-4.97, 3.86, 31.51], [-4.89, 2.54, 29.6], [-2.85, -1.73, 30.02], [-3.06, 1.49, 30.03], [-4.67, -2.72, 40.42], [-6.52, -1.47, 40.74], [-6.71, 1.31, 40.74], [-6.62, -0.08, 38.84], [-4.82, 1.21, 38.78], [-4.76, -1.37, 38.79], [-4.67, -2.72, 36.95], [-6.55, -1.38, 36.96], [-6.7, 1.22, 36.96], [-6.63, -0.08, 35.14], [-4.83, 1.24, 35.14], [-4.75, -1.4, 35.14], [-4.67, -2.73, 33.29], [-6.53, -1.4, 33.3], [-6.7, 1.21, 33.28], [-6.55, -0.14, 31.43], [-4.83, 1.29, 31.55], [-4.75, -1.49, 31.4], [-4.55, -2.99, 29.44], [-6.39, -1.38, 29.42], [-5.1, 0.37, 29.74], [-8.34, -2.72, 40.42], [-3.07, 3.8, 40.74], [-6.49, -3.96, 40.74], [-10.3, -0.08, 38.84], [-8.49, 1.21, 38.78], [-8.43, -1.37, 38.79], [-8.35, -2.72, 36.95], [-3.1, 3.89, 36.96], [-6.48, -4.05, 36.96], [-10.3, -0.08, 35.14], [-8.5, 1.24, 35.14], [-8.43, -1.4, 35.14], [-8.35, -2.7, 33.34], [-3.1, 3.87, 33.33], [-6.48, -4.0, 33.35], [-10.33, -0.03, 31.54], [-8.44, 1.22, 31.43], [-8.43, -1.36, 31.52], [-8.45, -2.65, 29.76], [-3.38, 4.08, 29.74], [-6.58, -4.05, 29.7]], "relaxed_positions_A": [[-8.14, -1.94, 7.43], [-9.51, -0.5, 7.26], [-7.16, -3.67, 7.26], [-2.64, 2.13, 7.72], [-6.58, -0.79, 8.08], [-5.23, 0.2, 8.0], [-2.56, 2.19, 9.3], [-8.35, -2.1, 9.44], [-5.11, 0.3, 9.68], [-3.82, 2.77, 10.11], [-2.38, 0.81, 10.11], [-6.82, -0.97, 10.39], [-4.12, 1.03, 11.47], [-7.16, -2.73, 11.82], [-8.61, -0.78, 11.82], [-5.86, -0.26, 12.08], [-2.65, 2.11, 12.57], [-8.47, -2.19, 12.59], [-5.72, -0.15, 13.69], [-4.41, 0.81, 13.71], [-8.34, -2.09, 14.2], [-1.51, 0.39, 14.49], [-3.97, 3.71, 14.49], [-2.96, 1.89, 14.79], [-7.33, -1.35, 15.9], [-3.27, 0.15, 16.2], [-4.71, 2.1, 16.2], [-1.96, 2.63, 16.49], [-5.88, -0.27, 16.98], [-4.58, 0.69, 17.0], [-8.94, -2.54, 18.1], [-7.64, -1.57, 18.12], [-4.44, 0.8, 18.61], [-3.12, 3.28, 18.9], [-1.68, 1.33, 18.9], [-6.19, -0.5, 19.21], [-3.43, 1.54, 20.31], [-6.5, -2.24, 20.62], [-7.94, -0.29, 20.62], [-5.18, 0.24, 20.9], [-1.98, 2.61, 21.39], [-7.8, -1.69, 21.41], [-5.04, 0.35, 22.51], [-3.74, 1.31, 22.53], [-7.66, -1.59, 23.01], [-0.85, 0.88, 23.31], [-3.3, 4.21, 23.3], [-2.31, 2.38, 23.61], [-6.65, -0.85, 24.68], [-2.59, 0.66, 25.17], [-4.01, 2.63, 25.07], [-8.39, -2.19, 25.25], [-5.23, 0.29, 25.72], [-3.92, 1.24, 25.92], [-8.27, -2.13, 26.84], [-7.0, -1.1, 26.85], [-3.99, 1.36, 27.53], [-9.46, -1.51, 27.7], [-7.94, -3.47, 27.66], [-5.62, -0.04, 27.88], [-6.52, 3.33, 7.43], [-3.99, -0.5, 7.26], [-5.54, 1.6, 7.26], [-8.15, 2.13, 7.72], [-1.06, -0.79, 8.08], [-10.75, 0.2, 8.0], [-4.17, -3.08, 9.3], [-2.84, -2.1, 9.44], [-6.72, -4.97, 9.68], [-5.44, -2.5, 10.11], [-7.89, 0.81, 10.11], [-1.31, -0.97, 10.39], [-5.74, -4.24, 11.47], [-5.55, 2.54, 11.82], [-3.1, -0.78, 11.82], [-0.35, -0.26, 12.08], [-8.17, 2.11, 12.57], [-2.96, -2.19, 12.59], [-4.11, 5.12, 13.69], [-6.03, -4.46, 13.71], [-2.82, -2.09, 14.2], [-7.02, 0.39, 14.49], [-5.58, -1.56, 14.49], [-4.58, -3.38, 14.79], [-1.82, -1.35, 15.9], [-8.78, 0.15, 16.2], [-6.33, -3.17, 16.2], [-3.57, -2.64, 16.49], [-4.27, 5.0, 16.98], [-6.19, -4.58, 17.0], [-3.43, -2.54, 18.1], [-2.13, -1.57, 18.12], [-6.05, -4.47, 18.61], [-4.74, -1.99, 18.9], [-7.19, 1.33, 18.9], [-0.68, -0.5, 19.21], [-5.04, -3.73, 20.31], [-4.88, 3.03, 20.62], [-2.43, -0.29, 20.62], [-6.8, -5.03, 20.9], [-7.49, 2.61, 21.39], [-2.29, -1.69, 21.41], [-6.66, -4.92, 22.51], [-5.35, -3.96, 22.53], [-2.15, -1.59, 23.04], [-6.35, 0.9, 23.28], [-4.89, -1.06, 23.3], [-7.78, 2.39, 23.65], [-1.13, -0.83, 24.74], [-8.08, 0.66, 25.02], [-5.61, -2.66, 25.04], [-6.71, 3.16, 25.41], [-10.67, 0.21, 25.77], [-9.37, 1.2, 25.84], [-2.75, -1.98, 27.04], [-5.27, 4.14, 27.28], [-9.19, 1.29, 27.45], [-4.12, -1.4, 27.67], [-6.51, 1.9, 27.9], [-10.8, 0.04, 28.03], [-4.82, 2.56, 40.37], [-2.78, -1.47, 40.69], [-2.97, 1.32, 40.69], [-2.88, -0.07, 38.79], [-1.08, 1.22, 38.73], [-4.92, 3.91, 38.74], [-4.83, 2.56, 36.9], [-2.81, -1.37, 36.91], [-2.96, 1.23, 36.91], [-2.88, -0.07, 35.09], [-1.08, 1.24, 35.09], [-4.91, 3.88, 35.09], [-4.82, 2.56, 33.27], [-2.8, -1.41, 33.26], [-2.96, 1.24, 33.26], [-2.84, -0.11, 31.39], [-1.1, 1.31, 31.46], [-4.9, 3.84, 31.45], [-4.81, 2.52, 29.6], [-2.75, -1.65, 29.86], [-2.94, 1.45, 29.89], [-4.6, -2.71, 40.37], [-6.45, -1.47, 40.69], [-6.65, 1.32, 40.69], [-6.56, -0.07, 38.79], [-4.75, 1.22, 38.73], [-4.69, -1.37, 38.74], [-4.61, -2.71, 36.9], [-6.48, -1.37, 36.91], [-6.64, 1.23, 36.91], [-6.56, -0.07, 35.09], [-4.76, 1.24, 35.09], [-4.68, -1.39, 35.09], [-4.6, -2.73, 33.22], [-6.46, -1.4, 33.26], [-6.63, 1.22, 33.22], [-6.47, -0.14, 31.42], [-4.72, 1.26, 31.5], [-4.65, -1.47, 31.35], [-4.47, -2.98, 29.38], [-6.28, -1.43, 29.35], [-5.16, 0.41, 29.71], [-8.27, -2.71, 40.37], [-3.0, 3.81, 40.69], [-6.42, -3.95, 40.69], [-10.23, -0.07, 38.79], [-8.43, 1.22, 38.73], [-8.37, -1.37, 38.74], [-8.28, -2.71, 36.9], [-3.03, 3.9, 36.91], [-6.41, -4.04, 36.91], [-10.23, -0.07, 35.09], [-8.43, 1.24, 35.09], [-8.36, -1.39, 35.09], [-8.29, -2.69, 33.3], [-3.02, 3.88, 33.27], [-6.41, -3.99, 33.3], [-10.29, -0.0, 31.49], [-8.39, 1.21, 31.39], [-8.38, -1.31, 31.5], [-8.4, -2.59, 29.74], [-3.35, 4.13, 29.68], [-6.53, -4.06, 29.66]], "largest_force_eV_per_A": 0.041}, "notes_on_the_results": {"warnings": ["The joined cell has rearranged, moving an atom of H in YH₂ by 1.7 Å, and another search could end elsewhere."]}, "run_times": ["structure search with the learned potential PET-MAD and D3 (183 atoms): 409 s on 16 vCPUs (Intel Xeon).", "r²SCAN+rVV10 potentials and edges of a bulk crystal in our DFT code (12 atoms): 7 s on 16 vCPUs (AMD EPYC).", "HSE06 band edges of a bulk crystal in our DFT code (12 atoms): 29 s on 16 vCPUs (Intel Xeon).", "r²SCAN+rVV10 relaxation of a slab in our DFT code, 3 runs (63 to 183 atoms): 68 to 1,320 s each on 16 vCPUs (AMD EPYC, Intel Xeon).", "r²SCAN+rVV10 single point of a slab in our DFT code, 3 runs (63 to 183 atoms): 78 to 697 s each on 16 vCPUs (AMD EPYC, Intel Xeon)."]}